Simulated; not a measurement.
{"reaction": "NiCl2 + SiH(CH3)3 → NiHCl + SiCl(CH3)3", "what": "Exchange of ligands in the gas: Cl on Ni changes places with H on the Si of SiH(CH3)3.", "about": "One reaction of two uncharged molecules in the gas. The first is a precursor for atomic layer or chemical vapour deposition, a fragment of one or the product of its earlier exchanges, and the other a co-reactant, etchant, by-product or radical that it may meet. Such reactions run where doses overlap, and are only analogues of those on a surface. The reaction was listed by rule, so the same pair may react faster in another way, and its molecules may never have been made. Each is taken as a monomer, though some, such as BH3 and many of Al's, dimerise. Formulas show which atoms are joined, and no multiple bonds.", "method": {"program": "PySCF 2.15.1, in Gaussian basis sets with density fitting. Elements beyond Kr have scalar-relativistic core potentials, and lighter ones no relativity.", "search": "The learned potential OrbMol-v2 searched each molecule's shapes, conformers and spins. It sought the path from random guesses with the bonds half made, and by drawing the free molecules together, and followed each saddle down on both sides. Isomers of one complex are taken to interconvert freely.", "structures": "The lowest few forms of each molecule and the lowest path's saddles were relaxed in ωB97X-D3(BJ), in def2-TZVP with def2-SVP on C and H. So were that path's intermediates, and the reactants' complex and the deepest one where the potential binds them by over 34 kJ/mol, in one whole spin. That functional also gave the harmonic vibrations (by finite differences), the dipoles, the Mayer bond orders and the Hirshfeld charges, whose free atoms are spherical, spin-restricted Hartree–Fock ones.", "energies": "Single points on those structures in def2-TZVPD, with no counterpoise correction. ωB97M-V is the main method, and each molecule has the spin that is lowest in it. Open shells are unrestricted, and so is a singlet saddle, pair's complex or molecule with a partly filled d shell, where ωB97X-D3(BJ) finds that lower. Those states were tested for stability only in that functional, from which the others start. The d⁰ molecules of Cr, Ru and Os were tested too, unless a doubt says otherwise, but are taken as open shells only where all four functionals prefer that by 8 kJ/mol or more, since exact exchange favours it. Other singlet molecules are restricted and untested. r²SCAN has no exact exchange, and usually puts barriers too low. Spin–orbit coupling is left out, but for the levels of free O, OH and halogen atoms, which are from separate first-order PBE0 runs in our DFT code.", "CCSD(T)": "On restricted Hartree–Fock orbitals with a frozen core, in def2-TZVPP, plus MP2's change on going to def2-QZVPP. It isn't extrapolated to a complete basis. Transition metals' outer s and p shells, and the d shells of Ga to Br and In to I, are correlated in these valence bases with no counterpoise correction, which overbinds their saddles and complexes (by up to 26 kJ/mol, or 39%, in a few tests in MP2).", "thermal_terms": "Ideal gases at 1 bar, of rigid rotors with unscaled harmonic vibrations, each in one conformer. The entropy of modes under about 100 cm⁻¹ is damped by Grimme's formula. All the methods share these terms.", "rates": "Transition-state theory from the free reactants over each saddle, with Eckart's tunnelling. That is in series with their meeting, as hard spheres 5 Å across, and with the products' parting, by detailed balance with such a meeting (or for a single product, with its falling apart at kT/h). They're forward rates, in the limit of high pressure, with any complex in a steady state. An error of 10 kJ/mol changes one eightfold at 300 °C. The shared entropies' error can be tenfold too, and isn't in the spread."}, "known_errors": ["Against measurements on small molecules, ωB97M-V missed three of our five marks. Its reaction enthalpies are off by 7 kJ/mol on average (8%) in 27 cases with no transition metal, which passed, and by 20 (24%) in 14 with one, which missed. Its 16 rates of abstraction are off threefold on average, which passed. Its 12 other rates are off twentyfold, and their changes between like cases by 106%, which missed. The worst are its only two of transition metals: Ti(NMe2)4 with NH3 is ten million times too slow, for no known reason, and Fe(CO)4 with H2, which changes spin, 20,000 times too fast. Its 20 activation energies are off by 7 kJ/mol (42%), which missed. In that order CCSD(T), which lacks that Ti case, is off by 6%, 16%, elevenfold, eightfold and 21%. Four more cases have no calculated rate. Nearly all the rates are of silanes and germanes, and none is of Mo, W, Ru, Rh or Ir, nor of an exchange between centres, a silylation, an addition to an oxo or a transfer of O.", "In 47 random cases with a rate, most of them small, a separate search from other random starts gave one over ten times higher in 1 (2%), by 300,000 times, and over ten times lower in 2.", "DFT refines only the potential's lowest saddle for a stage, unless that fails. "], "molecules": {"NiCl2": {"spin": "triplet", "reacting_bonds": ["Ni–Cl 2.07 Å, order 1.15"], "charges_e": ["Ni +0.41"], "dipole_D": 0.01, "symmetry_number": 2}, "SiH(CH3)3": {"spin": "singlet", "reacting_bonds": ["Si–H 1.49 Å, order 0.94"], "charges_e": ["Si +0.36"], "dipole_D": 0.64, "symmetry_number": 3}, "NiHCl": {"spin": "triplet", "other_spins_over_it_kJ_mol": {"singlet, as one determinant that mixes spins (⟨S²⟩ is 0.75 in ωB97M-V), so the pure spin's gap can be twice this": {"ωB97M-V": 43.7, "PW6B95-D3(BJ)": 40.1, "PBE0-D3(BJ)": 46.0, "r²SCAN-D4": 38.9}}, "reacting_bonds": ["Ni–H 1.52 Å, order 0.96"], "charges_e": ["Ni +0.42"], "dipole_D": 2.62, "symmetry_number": 1}, "SiCl(CH3)3": {"spin": "singlet", "reacting_bonds": ["Si–Cl 2.08 Å, order 1.09"], "charges_e": ["Si +0.39"], "dipole_D": 2.32, "symmetry_number": 3}}, "reaction_enthalpy_at_298_K_kJ_mol": {"ωB97M-V": 25.7, "PW6B95-D3(BJ)": 35.1, "PBE0-D3(BJ)": 30.5, "r²SCAN-D4": 42.7, "CCSD(T)": 35.7, "range": "17.0 kJ/mol, 50% of their mean size", "signs": "agree"}, "of_which_zero_point_kJ_mol": -7.0, "reaction_entropy_at_298_K_J_mol_K": 14.8, "ωB97M-V_reaction_free_energy_at_1_bar_kJ_mol": {"100 °C": 19.7, "200 °C": 17.4, "300 °C": 15.0, "400 °C": 12.5}, "paths": [{"whole_spin": "triplet", "tries": 152, "path": "The lowest found. A lower one may exist.", "stages": [{"saddle_between": "the reactants' complex and the products' complex, by descents on the potential, whose saddle is like this one", "imaginary_mode_cm-1": "149i", "enthalpy_over_the_free_reactants_at_298_K_kJ_mol": {"ωB97M-V": 30.9, "PW6B95-D3(BJ)": 29.5, "PBE0-D3(BJ)": 22.4, "r²SCAN-D4": 22.3, "range": "8.6 kJ/mol, 33% of their mean size", "signs": "agree"}, "of_which_zero_point_kJ_mol": 1.4, "entropy_at_298_K_J_mol_K": -146.5, "parting": ["Ni–Cl 2.21 Å, order 0.68", "Si–H 1.77 Å, order 0.40"], "forming": ["Ni–H 1.57 Å, order 0.55", "Si–Cl 2.47 Å, order 0.48"], "other_bonds_between_the_two": ["Ni–Si 2.90 Å, order 0.20"], "charge_on_the_first_reactants_atoms_e": -0.11, "spin_on_them": 1.83, "structure_Å": "Ni 0.00 0.00 0.00; Cl -1.20 -1.61 0.92; Cl 0.57 1.44 -1.43; C 0.55 0.23 3.63; H 1.31 0.98 3.37; H 0.67 -0.06 4.69; H -0.44 0.71 3.53; Si 0.65 -1.27 2.53; H 0.96 -0.10 1.24; C -0.19 -2.64 3.51; H -1.21 -2.37 3.81; H -0.24 -3.59 2.95; H 0.41 -2.81 4.42; C 2.31 -1.97 2.06; H 3.04 -1.18 1.82; H 2.20 -2.60 1.16; H 2.70 -2.61 2.87"}], "lowest_complexes_found": [{"what": "the reactants' complex", "enthalpy_over_the_free_reactants_at_298_K_kJ_mol": {"ωB97M-V": -59.8, "PW6B95-D3(BJ)": -60.5, "PBE0-D3(BJ)": -65.4, "r²SCAN-D4": -65.4, "range": "5.6 kJ/mol, 9% of their mean size", "signs": "agree"}, "entropy_at_298_K_J_mol_K": -132.0, "parting": ["Ni–Cl 2.12 Å, order 0.99", "Si–H 1.55 Å, order 0.60"], "forming": ["Ni–H 1.70 Å, order 0.35", "Si–Cl 3.71 Å, order 0.00"], "other_bonds_between_the_two": ["Ni–Si 2.79 Å, order 0.23"], "charge_on_the_first_reactants_atoms_e": -0.21, "spin_on_them": 1.91}]}], "rates": {"°C": [100, 200, 300, 400], "log10_rate_constant_cm3_per_molecule_and_s": {"ωB97M-V": [-18.5, -17.5, -16.8, -16.3], "PW6B95-D3(BJ)": [-18.3, -17.3, -16.7, -16.2], "PBE0-D3(BJ)": [-17.3, -16.5, -16.0, -15.6], "r²SCAN-D4": [-17.3, -16.5, -16.0, -15.6], "range": [1.2, 1.0, 0.8, 0.7]}, "ωB97M-V_log10_chance_per_collision": [-9.0, -8.0, -7.4, -6.9], "ωB97M-V_limited_at_300_°C_by": "a saddle", "ωB97M-V_tunnelling_factor_at_the_highest_saddle": [1.0, 1.0, 1.0, 1.0]}, "doubts": ["Some of these results are doubtful; see the notes after them."], "notes_on_the_results": {"doubts": ["CCSD(T) is unsure for NiHCl, whose T1 diagnostic is 0.046."]}, "run_times": ["search over shapes, conformers and spins, with the learned potential OrbMol-v2, 4 runs (3 to 14 atoms): 10 to 29 s each on 4 vCPUs (AMD EPYC, Intel Xeon).", "ωB97X-D3(BJ) relaxations and vibrations, and single points in four functionals, in PySCF, 2 runs (3 atoms): 128 to 596 s each on 16 vCPUs (AMD EPYC).", "ωB97X-D3(BJ) relaxations and vibrations, and single points in four functionals, in PySCF (14 atoms): 213 s on 4 vCPUs (AMD EPYC).", "ωB97X-D3(BJ) relaxations and vibrations, and single points in four functionals, in PySCF (14 atoms): 279 s on 8 vCPUs (Intel Xeon).", "search for a reaction's path, with the learned potential OrbMol-v2, 2 runs (17 atoms): 332 to 648 s each on 16 vCPUs (AMD EPYC, Intel Xeon).", "ωB97X-D3(BJ) saddle search and vibrations, and single points in four functionals, in PySCF (17 atoms): 3,566 s on 8 vCPUs (AMD EPYC).", "ωB97X-D3(BJ) relaxation of a complex, its vibrations, and single points in four functionals, in PySCF (17 atoms): 3,654 s on 8 vCPUs (Intel Xeon).", "CCSD(T) in a triple-zeta basis, and MP2 in that and a quadruple-zeta one, in PySCF, 2 runs (3 to 14 atoms): 410 to 525 s each on 8 vCPUs (AMD EPYC, Intel Xeon).", "CCSD(T) in a triple-zeta basis, and MP2 in that and a quadruple-zeta one, in PySCF (3 atoms): 214 s on 4 vCPUs (Intel Xeon).", "CCSD(T) in a triple-zeta basis, and MP2 in that and a quadruple-zeta one, in PySCF (14 atoms): 504 s on 16 vCPUs (AMD EPYC)."]}